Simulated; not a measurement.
{"formula": "RaPdF4", "space_group": "Cmc2_1", "property": "orbital make-up of the electronic states", "method": {"name": "r²SCAN, with Löwdin's projections of the states", "program": "our DFT code", "known_error": "In our tests on 61 crystals, our DFT code and VASP agreed within 0.05 eV on a centre and 1 point on a share nine times in ten, but another choice of orbitals often changes a share by 10 to 60% of itself, and typically moves a centre by 0.1 eV, or by 0.3 for an early metal's d and 0.7 for a metal's p."}, "notes": ["Our DFT code projects the states on free atoms' orbitals, made orthogonal by Löwdin's method, and our own script averages over energy, so counts and shares are approximate.", "A shell's centre is the mean energy of the middle 80% of its filled states, over all its element's atoms, and its marks are the means around their 10% and 90% points. Its count includes its share of the bonds, so a formally empty shell has one too.", "What a shell has below the lowest energy that is counted, as in the 2s bands of N, O and F, is left out, so its count can be short.", "Energies are from the valence-band top, and states are counted down to −12 eV. A shell may have gaps between its marks, so its centre is a mean and needn't be a level. Weight in a distant band can pull a mark far out, and the centre too.", "The shares of the highest filled and the lowest empty state are means over any states that are degenerate with them. Those within 0.3 eV can differ, since a flatter band nearby can outweigh that state.", "The rest of the states lies in shells that aren't named, such as most elements' outer s, or in no orbital, as between the atoms. Most metals' empty p shells aren't projected on, so their neighbours' counts and shares take in part of that weight.", "The empty d shell of Ra is projected on for the shares, and not for the counts.", "The d shell of Ra is wide enough to take in part of the neighbours' states, so its weight in the filled states can be too high.", "The values leave out spin–orbit coupling.", "The remaining notes are on the crystal's structure and ground state.", "Nearly all the compounds of Ra from which the hull is built are copies of like elements' compounds, so a missing competing phase is likelier than usual.", "With spin–orbit coupling a gap in r²SCAN is usually too narrow, so it needn't be nearer the real one than the gap without.", "r²SCAN can choose the wrong magnetic order, or give one to a crystal that really has none."], "caution": "The crystal's structure or ground state is in some doubt; see the notes after the results.", "values": {"filled_shells": {"Pd 4d": {"electrons_per_atom": 8.3, "centre_eV": -1.77, "lower_mark_eV": -5.1, "upper_mark_eV": -0.4}, "F 2p": {"electrons_per_atom": 5.7, "centre_eV": -3.68, "lower_mark_eV": -5.3, "upper_mark_eV": -2.0}}, "shares_within_0.3_eV_of_the_valence_band_top_percent": {"Pd 4d": 59, "F 2p": 36, "Ra 6d": 1, "the rest": 4}, "shares_within_0.3_eV_of_the_conduction_band_bottom_percent": {"Pd 4d": 74, "F 2p": 20, "Ra 6d": 1, "the rest": 5}, "shares_of_the_highest_filled_state_percent": {"Pd 4d": 60, "F 2p": 37, "the rest": 3}, "shares_of_the_lowest_empty_state_percent": {"Pd 4d": 76, "F 2p": 19, "Ra 6d": 1, "the rest": 5}}, "structure": {"cell": {"a": 4.396, "b": 15.137, "c": 6.11}, "sites": [["Ra", "4a", 0, 0.1488, 0], ["Pd", "4a", 0, 0.4088, 0.0435], ["F", "4a", 0, 0.0862, 0.5461], ["F", "4a", 0, 0.2953, 0.2546], ["F", "4a", 0, 0.3282, 0.7562], ["F", "4a", 0, 0.4705, 0.3626]], "relaxed_in": "r²SCAN", "starting_structure": "a guess, made by putting other elements into another crystal's structure, with its cell estimated from like compounds, by learned potentials and a fit to DFT's volumes"}, "ground_state": {"method": "r²SCAN", "program": "our DFT code", "energy_above_hull_meV_per_atom": 0, "magnetic_order": "antiferromagnetic"}, "notes_on_the_results": {"notes": ["The remaining notes are on the crystal's structure and ground state.", "The crystal's relaxation moved far from the starting structure.", "The ground state's band edges weren't searched for again with spin–orbit coupling, so its gap with that may be too wide.", "Without a U, the gap in r²SCAN of a compound with moments on an open d shell can be several times too narrow."]}, "run_times": {"this_property": ["Our DFT code, r²SCAN single point with density of states, 2 runs (24 atoms, 48 k-points, 504-point k-mesh for the density of states, spin-polarised): 5.8 to 7.5 min each on 16 vCPUs.", "Of these, the runs added for the analysis of the shells (methods run: r²SCAN) used 2.0 vCPU-hours.", "Of these, the runs added for the analysis of the band edges (methods run: r²SCAN) used 92 vCPU-minutes.", "A calculation may also rest on runs that weren't added for it."]}}